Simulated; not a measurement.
{"material": "C2/c Y₂MoO₆(100) on R-3c LaAlO₃(01-12)", "family": "junctions of semiconductors and insulators", "design": {"substrate": "LaAlO3", "film": "Y2MoO6", "fit": 1}, "method": "One abrupt interface between two stoichiometric slabs in vacuum, at 0 K, with the film strained to the substrate. Indices are on the axes of each space group's standard setting. Each crystal was relaxed beforehand in r²SCAN+rVV10 in VASP. The learned potential PET-MAD ranked its faces and endings, and with D3 chose the arrangement, and but for magnetic metals and some other magnets set the film's thinning and inner displacements and each slab's far face, which DFT holds as they are. r²SCAN+rVV10 in our DFT code (PAW, 480 eV, dipole correction) relaxed up to 6 Å on each side of the interface, and the same atoms of each slab alone, for up to three pairs of endings. The values are those of the pair with the highest work of separation less the cost of its two cuts, which is the potential's less what the bare slabs gain in DFT. A further search with PET-MAD and D3 then tried LaAlO₃(01-12) with another cut, which needs a doubled cell. Its best pair of endings was relaxed in the same way, with its next if that was within 0.5 J/m², unless the potential put them over 1.5 J/m² behind the first search's best. They're ranked against single points of the first search's leading pair on that build. In that ranking the cuts' costs are from the bare slabs' DFT energies, with the potential's allowance for one face of a slab having relaxed more than the other. Any lead of under 0.4 J/m² then counts as a tie. Band edges are those of the unstrained bulk crystals in HSE06, plus any spin–orbit shift, lined up by the atoms' potentials in each slab's middle, and followed to the interface along any field there. The spin–orbit shifts of LaAlO₃ and Y₂MoO₆ are from r²SCAN in VASP. For LaAlO₃, VASP's first run ended with a residual of over 0.02 in its density, so the shifts are a second's, which left the kinetic energy's density unmixed.", "check_against_measurements": {"summary": "The valence offsets were compared with published measurements on 103 pairs, whatever face was measured, and the conduction offsets on 40, many of them derived from measured gaps. They were 0.91 and 0.93 eV off (root mean square). Half of the valence offsets were within 0.38 eV, but 19 missed by over 1 eV, and the worst by 3.9 eV. Sorted afterwards, those with a face that is said to be made neutral by a partly filled plane, or with a warning of a field, did no better than predicting no change, and those with a gap of over 6 eV were about 1.2 eV off. The work and the dipole are unchecked. About a fifth of the library was added after this comparison: most of its magnets, ordered alloys and semimetals, every crystal of over 24 atoms, and those with Pr, Nd or a noble gas.", "properties": {"valence offset": {"bar": "missed, with a mean error in a change of 0.92 eV, against a bar of 0.35 and 1.76 for predicting no change", "least_change_taken_as_resolved": "0.95 eV"}, "conduction offset": {"bar": "missed, with a mean error in a change of 0.70 eV, against a bar of 0.35 and 1.42 for predicting no change", "least_change_taken_as_resolved": "0.95 eV"}}}, "warnings": ["Only those faces of Y₂MoO₆ that have small cells were tried, so it may have one of lower energy.", "Nothing tests how far the two crystals would react in time, or whether this interface could be grown. Other faces, endings or oxygen contents can give very different values."], "caution": "Some of these results are doubtful; see the notes after them.", "substrate": {"formula": "LaAlO3", "space_group": "R-3c", "lattice_lengths_A": [5.35, 5.35, 13.066], "face": "(01-12)", "cells_in_the_ending": 2, "outer_planes_before_relaxing": "La₂O₂, Al₄O₈ at 1.9 Å", "on_the_relaxed_bare_face": "each element's outermost atom lies at a depth of 0.0 Å for O, 0.3 Å for La and 1.9 Å for Al", "hse06_gap_eV": 5.29, "r2scan_rvv10_gap_without_spin_orbit_coupling_eV": 4.34, "spin_orbit_coupling_included": true, "bare_ionisation_energy_eV": 5.04, "bare_electron_affinity_eV": -0.25}, "film": {"formula": "Y2MoO6", "space_group": "C2/c", "lattice_lengths_A": [16.307, 10.98, 5.335], "face": "(100)", "cells_in_the_ending": 1, "outer_planes_before_relaxing": "O₄, Y₂Mo₂ at 1.1 Å, O₄ at 2.1 Å, O₄ at 2.5 Å", "on_the_relaxed_bare_face": "each element's outermost atom lies at a depth of 0.0 Å for O, 1.1 Å for Mo and 1.2 Å for Y", "note": "The lattice lengths are the unstrained crystal's, and the bare levels the strained film's.", "hse06_gap_eV": 3.33, "r2scan_rvv10_gap_without_spin_orbit_coupling_eV": 2.3, "spin_orbit_coupling_included": true, "bare_ionisation_energy_eV": 6.85, "bare_electron_affinity_eV": 3.52}, "fit": "1 cell of Y₂MoO₆(100) on 2 of LaAlO₃(01-12), with [001] along [01-1-1], in 57.1 Å² and 208 atoms; the film is strained by +0.1% and −2.6% in the plane and +0.9% along its normal", "values": {"valence_offset_eV": -0.05, "conduction_offset_eV": -2.01, "work_of_separation_J_per_m2": 1.25, "shortest_distance_across_A": 2.3, "interface_dipole_eV": 1.76, "alignment": "between types I and II, as the two valence edges are nearly level"}, "standard_errors": {}, "definitions": {"valence_offset_eV": "The film's valence edge less the substrate's.", "conduction_offset_eV": "The film's conduction edge less the substrate's.", "work_of_separation_J_per_m2": "The energy to part the interface into two relaxed slabs, with the film still strained.", "shortest_distance_across_A": "The shortest distance between an atom of the substrate and one of the film.", "interface_dipole_eV": "How far joining raises the film's levels against the substrate's, from where a common vacuum level puts them."}, "search": ["the learned potential PET-MAD, with D3's dispersion, relaxed 32 placings in its first search and 32 more in its further one, and has a work of separation of 1.38 J/m² for the reported placing", "LaAlO₃(01-12) is made neutral by a partly filled outer plane, and ends, before relaxing and in 2 cells of its face, in La₂O₂, Al₄O₈ at 1.9 Å", "Y₂MoO₆ ends, before relaxing and in one cell of its face, in O₄, Y₂Mo₂ at 1.1 Å, O₄ at 2.1 Å, O₄ at 2.5 Å"], "other_endings": null, "bonding": "shortest distance across 2.30 Å (Y–O, the film's atom first); contacts within 1.17 times their covalent radii and 0.7 Å of both atoms' shortest: Y–O 3.5 per nm² at 2.30 Å, O–La 3.5 per nm² at 2.40–2.41 Å", "structure": {"cell_A": [[5.339, 0.0, 0.0], [0.0, 10.699, 0.0], [0.0, 0.0, 57.6]], "symbols": "La La O O O O O O Al Al Al Al O O O O La La O O La La O O O O O O Al Al Al Al O O O O La La O O La La O O O O O O Al Al Al Al O O O O La La O O La La O O O O O O Al Al Al Al O O O O La La O O La La O O O O O O Al Al Al Al O O O O La La O O O O O O Y Y Mo Mo O O O O O O O O Y Y Y Y O O O O O O O O Mo Mo Y Y O O O O O O O O Y Y Mo Mo O O O O O O O O Y Y Y Y O O O O O O O O Mo Mo Y Y O O O O O O O O Y Y Mo Mo O O O O O O O O Y Y Y Y O O O O O O O O Mo Mo Y Y O O O O", "substrate_atoms": 100, "positions_from_the_learned_potential_A": [[5.29, 7.96, 7.45], [2.62, 5.42, 7.45], [5.31, 5.69, 7.2], [2.64, 7.69, 7.2], [1.21, 9.35, 8.99], [4.03, 9.38, 8.99], [1.36, 4.0, 8.99], [3.88, 4.03, 8.99], [5.3, 0.06, 9.29], [2.63, 8.14, 9.07], [5.3, 5.24, 9.07], [2.63, 2.62, 9.29], [3.99, 6.7, 9.24], [1.32, 6.67, 9.24], [3.98, 1.35, 9.33], [1.31, 1.32, 9.33], [2.63, 10.7, 11.0], [5.29, 8.01, 11.03], [2.64, 8.19, 11.0], [5.31, 10.52, 11.08], [2.62, 5.37, 11.03], [5.3, 2.68, 11.0], [2.64, 2.86, 11.08], [5.31, 5.18, 11.0], [3.9, 1.26, 12.82], [1.23, 1.41, 12.82], [3.9, 6.61, 12.82], [1.23, 6.76, 12.82], [2.64, 2.67, 12.93], [5.31, 0.0, 12.93], [2.64, 8.02, 12.93], [5.31, 5.35, 12.93], [1.38, 9.44, 13.03], [4.05, 9.29, 13.03], [1.38, 4.09, 13.03], [4.05, 3.94, 13.03], [5.31, 2.67, 14.82], [2.64, 0.0, 14.82], [5.31, 0.15, 14.82], [2.64, 2.52, 14.82], [5.31, 8.02, 14.82], [2.64, 5.35, 14.82], [5.31, 5.5, 14.82], [2.64, 7.87, 14.82], [1.24, 3.94, 16.6], [3.91, 4.09, 16.6], [1.24, 9.29, 16.6], [3.91, 9.44, 16.6], [5.32, 5.35, 16.7], [2.65, 2.67, 16.7], [5.32, 0.0, 16.7], [2.65, 8.02, 16.7], [4.06, 1.41, 16.81], [1.39, 1.26, 16.81], [4.06, 6.76, 16.81], [1.39, 6.61, 16.81], [2.65, 5.35, 18.59], [5.32, 2.67, 18.59], [2.65, 2.83, 18.59], [5.32, 5.2, 18.59], [2.65, 0.0, 18.59], [5.32, 8.02, 18.59], [2.65, 8.17, 18.59], [5.32, 10.55, 18.59], [3.92, 6.61, 20.38], [1.25, 6.76, 20.38], [3.92, 1.26, 20.38], [1.25, 1.41, 20.38], [2.66, 8.04, 20.48], [5.33, 5.36, 20.49], [2.66, 2.66, 20.49], [5.33, 10.69, 20.48], [1.39, 4.08, 20.58], [4.06, 3.94, 20.58], [1.4, 9.44, 20.56], [4.07, 9.28, 20.56], [5.34, 8.02, 22.42], [2.67, 5.34, 22.36], [5.33, 5.48, 22.4], [2.65, 7.85, 22.32], [5.34, 2.69, 22.36], [2.67, 0.01, 22.43], [5.32, 0.17, 22.32], [2.66, 2.54, 22.4], [1.32, 9.35, 24.05], [3.99, 9.37, 24.05], [1.3, 3.98, 24.2], [3.97, 4.04, 24.2], [5.34, 10.63, 24.12], [2.67, 8.09, 24.12], [5.33, 5.44, 24.32], [2.65, 2.58, 24.32], [3.94, 6.69, 24.36], [1.4, 6.67, 24.37], [4.06, 1.35, 24.37], [1.26, 1.33, 24.36], [2.65, 5.36, 25.93], [5.31, 2.66, 25.92], [2.72, 2.97, 26.32], [0.06, 5.06, 26.33], [3.0, 8.99, 50.4], [0.33, 9.75, 50.4], [1.24, 6.83, 50.35], [3.92, 1.2, 50.35], [5.15, 5.49, 49.17], [2.48, 2.55, 49.17], [2.18, 7.97, 49.32], [4.84, 0.07, 49.32], [3.52, 7.0, 48.52], [0.85, 1.04, 48.52], [3.63, 4.19, 48.31], [0.96, 3.85, 48.32], [1.41, 9.01, 48.02], [4.07, 9.73, 48.02], [0.81, 6.5, 47.7], [3.49, 1.53, 47.7], [4.99, 2.83, 46.73], [2.32, 5.2, 46.73], [4.95, 8.01, 46.75], [2.28, 0.03, 46.75], [1.05, 1.48, 45.6], [3.71, 6.55, 45.6], [0.52, 9.66, 45.46], [3.19, 9.07, 45.46], [3.61, 3.83, 45.34], [0.94, 4.2, 45.34], [3.82, 1.04, 45.09], [1.15, 6.99, 45.09], [5.21, 0.17, 44.32], [2.54, 7.86, 44.32], [2.16, 2.77, 44.1], [4.83, 5.26, 44.1], [1.09, 0.87, 43.15], [3.76, 7.17, 43.15], [4.39, 9.89, 43.05], [1.72, 8.84, 43.05], [0.37, 3.49, 42.6], [3.04, 4.54, 42.6], [3.67, 1.82, 42.5], [1.0, 6.22, 42.5], [2.6, 10.61, 41.56], [5.26, 8.12, 41.56], [4.89, 2.51, 41.33], [2.22, 5.52, 41.33], [0.94, 1.64, 40.57], [3.61, 6.39, 40.57], [1.15, 9.56, 40.34], [3.82, 9.17, 40.34], [4.24, 3.72, 40.18], [1.57, 4.31, 40.18], [3.7, 1.2, 40.07], [1.03, 6.83, 40.07], [2.44, 8.21, 38.92], [5.11, 10.52, 38.92], [2.44, 2.57, 38.92], [5.11, 5.46, 38.92], [3.84, 6.83, 37.77], [1.17, 1.2, 37.77], [3.3, 4.31, 37.66], [0.63, 3.72, 37.66], [1.05, 9.17, 37.49], [3.72, 9.56, 37.49], [1.26, 6.39, 37.27], [3.93, 1.64, 37.27], [2.65, 5.52, 36.51], [5.32, 2.51, 36.51], [4.95, 8.12, 36.28], [2.28, 10.61, 36.28], [3.87, 6.22, 35.34], [1.2, 1.82, 35.34], [1.84, 4.54, 35.24], [4.51, 3.49, 35.24], [3.15, 8.84, 34.79], [0.48, 9.89, 34.78], [1.11, 7.16, 34.69], [3.78, 0.87, 34.69], [0.04, 5.26, 33.74], [2.71, 2.77, 33.74], [2.33, 7.86, 33.52], [5.0, 0.17, 33.52], [3.73, 6.99, 32.78], [1.06, 1.04, 32.78], [3.94, 4.22, 32.46], [1.27, 3.82, 32.47], [1.66, 9.06, 32.39], [4.33, 9.67, 32.39], [1.17, 6.54, 32.23], [3.83, 1.5, 32.22], [5.23, 2.84, 31.08], [2.56, 5.19, 31.08], [5.2, 7.96, 31.15], [2.53, 0.07, 31.15], [1.29, 1.45, 30.05], [3.97, 6.57, 30.05], [0.76, 9.65, 29.88], [3.43, 9.08, 29.89], [3.96, 3.83, 29.45], [1.29, 4.19, 29.47], [3.97, 1.0, 29.35], [1.31, 7.02, 29.36], [5.32, 0.01, 28.64], [2.66, 8.01, 28.65], [2.44, 2.55, 28.59], [5.12, 5.48, 28.59], [0.85, 1.13, 27.51], [3.53, 6.89, 27.52], [4.54, 9.69, 27.51], [1.87, 9.01, 27.51]], "relaxed_positions_A": [[5.29, 7.96, 7.45], [2.62, 5.42, 7.45], [5.31, 5.69, 7.2], [2.64, 7.69, 7.2], [1.21, 9.35, 8.99], [4.03, 9.38, 8.99], [1.36, 4.0, 8.99], [3.88, 4.03, 8.99], [5.3, 0.06, 9.29], [2.63, 8.14, 9.07], [5.3, 5.24, 9.07], [2.63, 2.62, 9.29], [3.99, 6.7, 9.24], [1.32, 6.67, 9.24], [3.98, 1.35, 9.33], [1.31, 1.32, 9.33], [2.63, 10.7, 11.0], [5.29, 8.01, 11.03], [2.64, 8.19, 11.0], [5.31, 10.52, 11.08], [2.62, 5.37, 11.03], [5.3, 2.68, 11.0], [2.64, 2.86, 11.08], [5.31, 5.18, 11.0], [3.9, 1.26, 12.82], [1.23, 1.41, 12.82], [3.9, 6.61, 12.82], [1.23, 6.76, 12.82], [2.64, 2.67, 12.93], [5.31, 0.0, 12.93], [2.64, 8.02, 12.93], [5.31, 5.35, 12.93], [1.38, 9.44, 13.03], [4.05, 9.29, 13.03], [1.38, 4.09, 13.03], [4.05, 3.94, 13.03], [5.31, 2.67, 14.82], [2.64, 0.0, 14.82], [5.31, 0.15, 14.82], [2.64, 2.52, 14.82], [5.31, 8.02, 14.82], [2.64, 5.35, 14.82], [5.31, 5.5, 14.82], [2.64, 7.87, 14.82], [1.24, 3.94, 16.6], [3.91, 4.09, 16.6], [1.24, 9.29, 16.6], [3.91, 9.44, 16.6], [5.32, 5.35, 16.7], [2.65, 2.67, 16.7], [5.32, 0.0, 16.7], [2.65, 8.02, 16.7], [4.06, 1.41, 16.81], [1.39, 1.26, 16.81], [4.06, 6.76, 16.81], [1.39, 6.61, 16.81], [2.65, 5.35, 18.59], [5.32, 2.67, 18.59], [2.65, 2.83, 18.59], [5.32, 5.2, 18.59], [2.65, 0.0, 18.59], [5.32, 8.02, 18.59], [2.65, 8.17, 18.59], [5.32, 10.55, 18.59], [3.92, 6.61, 20.38], [1.25, 6.76, 20.38], [3.92, 1.26, 20.38], [1.25, 1.41, 20.38], [2.66, 8.04, 20.48], [5.33, 5.36, 20.49], [2.66, 2.66, 20.49], [5.33, 10.69, 20.48], [1.39, 4.08, 20.6], [4.05, 3.95, 20.6], [1.4, 9.44, 20.59], [4.07, 9.28, 20.59], [5.34, 8.02, 22.42], [2.67, 5.34, 22.36], [5.33, 5.49, 22.42], [2.66, 7.84, 22.33], [5.34, 2.68, 22.36], [2.67, 0.01, 22.42], [5.33, 0.18, 22.33], [2.66, 2.53, 22.42], [1.32, 9.35, 24.06], [3.99, 9.37, 24.06], [1.3, 3.98, 24.23], [3.97, 4.04, 24.24], [5.34, 10.63, 24.13], [2.67, 8.09, 24.13], [5.32, 5.45, 24.33], [2.65, 2.58, 24.33], [3.94, 6.69, 24.39], [1.39, 6.68, 24.4], [4.06, 1.35, 24.4], [1.27, 1.33, 24.39], [2.64, 5.36, 25.93], [5.31, 2.66, 25.93], [2.72, 2.97, 26.37], [0.05, 5.06, 26.37], [3.01, 8.99, 50.44], [0.34, 9.75, 50.43], [1.25, 6.83, 50.39], [3.93, 1.2, 50.39], [5.16, 5.48, 49.2], [2.49, 2.55, 49.2], [2.19, 7.97, 49.36], [4.85, 0.07, 49.36], [3.53, 7.0, 48.55], [0.86, 1.03, 48.55], [3.64, 4.18, 48.35], [0.97, 3.85, 48.36], [1.42, 9.0, 48.06], [4.08, 9.73, 48.06], [0.82, 6.5, 47.74], [3.5, 1.53, 47.74], [5.0, 2.83, 46.77], [2.33, 5.2, 46.77], [4.96, 8.0, 46.79], [2.3, 0.03, 46.79], [1.06, 1.48, 45.64], [3.72, 6.55, 45.64], [0.53, 9.66, 45.5], [3.2, 9.07, 45.5], [3.62, 3.83, 45.38], [0.95, 4.2, 45.38], [3.83, 1.04, 45.12], [1.16, 6.99, 45.12], [5.22, 0.17, 44.36], [2.55, 7.86, 44.36], [2.17, 2.77, 44.13], [4.84, 5.26, 44.13], [1.1, 0.87, 43.19], [3.77, 7.16, 43.19], [4.4, 9.89, 43.09], [1.73, 8.84, 43.09], [0.38, 3.49, 42.64], [3.05, 4.54, 42.64], [3.68, 1.81, 42.54], [1.01, 6.22, 42.54], [2.61, 10.61, 41.59], [5.28, 8.12, 41.59], [4.9, 2.51, 41.37], [2.23, 5.52, 41.37], [0.95, 1.64, 40.6], [3.62, 6.39, 40.6], [1.16, 9.56, 40.38], [3.83, 9.17, 40.38], [4.25, 3.72, 40.22], [1.59, 4.31, 40.22], [3.71, 1.2, 40.11], [1.05, 6.83, 40.11], [2.45, 8.21, 38.96], [5.12, 10.52, 38.96], [2.45, 2.57, 38.96], [5.12, 5.46, 38.96], [3.85, 6.83, 37.8], [1.18, 1.2, 37.8], [3.31, 4.31, 37.69], [0.64, 3.72, 37.69], [1.06, 9.17, 37.53], [3.73, 9.56, 37.53], [1.27, 6.39, 37.31], [3.94, 1.64, 37.31], [2.66, 5.52, 36.54], [5.33, 2.51, 36.54], [4.96, 8.12, 36.32], [2.29, 10.61, 36.32], [3.88, 6.22, 35.37], [1.21, 1.81, 35.37], [1.85, 4.54, 35.27], [4.52, 3.49, 35.27], [3.16, 8.84, 34.82], [0.49, 9.89, 34.82], [1.12, 7.16, 34.72], [3.79, 0.87, 34.72], [0.05, 5.26, 33.78], [2.72, 2.77, 33.78], [2.34, 7.86, 33.55], [5.01, 0.17, 33.55], [3.75, 6.99, 32.83], [1.08, 1.04, 32.83], [3.95, 4.22, 32.52], [1.28, 3.81, 32.52], [1.67, 9.07, 32.44], [4.34, 9.66, 32.44], [1.19, 6.54, 32.28], [3.85, 1.49, 32.28], [5.24, 2.84, 31.11], [2.57, 5.19, 31.11], [5.21, 7.95, 31.18], [2.54, 0.08, 31.18], [1.3, 1.46, 30.1], [3.98, 6.57, 30.1], [0.78, 9.66, 29.97], [3.45, 9.07, 29.97], [3.95, 3.84, 29.52], [1.28, 4.18, 29.53], [3.97, 1.0, 29.42], [1.3, 7.02, 29.42], [5.33, 0.01, 28.71], [2.66, 8.02, 28.71], [2.45, 2.55, 28.62], [5.12, 5.47, 28.62], [0.83, 1.14, 27.58], [3.5, 6.88, 27.58], [4.55, 9.66, 27.61], [1.88, 9.05, 27.6]], "largest_force_eV_per_A": 0.078}, "notes_on_the_results": {"warnings": ["LaAlO₃'s bare levels, and so the dipole, are those of its partly filled plane, and may be far from a real surface's. So may the line-up, where the crystals hardly bond.", "The comparison with measurements was made on an earlier build than this pair's runs, and wasn't repeated on theirs.", "The comparison with measurements had no search of the whole zone, and took every spin–orbit shift from r²SCAN, so it doesn't test how the edges of LaAlO₃ are found here."], "why_null": "Values of other_endings that aren't known to be sound are left out."}, "run_times": ["structure search with the learned potential PET-MAD and D3 (208 atoms): 399 s on 16 vCPUs (Intel Xeon).", "r²SCAN+rVV10 potentials and edges of a bulk crystal in our DFT code, 2 runs (10 to 36 atoms): 9 to 29 s each on 16 vCPUs (Intel Xeon).", "HSE06 band edges of a bulk crystal in our DFT code (10 atoms): 6 s on 16 vCPUs (AMD EPYC).", "HSE06 band edges of a bulk crystal in our DFT code (36 atoms): 14 s on 60 vCPUs (AMD EPYC).", "r²SCAN+rVV10 relaxation of a slab in our DFT code, 4 runs (100 to 208 atoms): 66 to 1,608 s each on 16 vCPUs (AMD EPYC).", "r²SCAN+rVV10 single point of a slab in our DFT code, 3 runs (100 to 208 atoms): 19 to 146 s each on 16 vCPUs (AMD EPYC).", "structure search with the learned potential PET-MAD and D3 (208 atoms): 717 s on 16 vCPUs (AMD EPYC).", "r²SCAN+rVV10 single point of a slab in our DFT code, 2 runs (208 atoms): 460 to 583 s each on 16 vCPUs (Intel Xeon).", "r²SCAN+rVV10 single point of a slab in our DFT code, 4 runs (100 to 108 atoms): 69 to 217 s each on 8 vCPUs (Intel Xeon).", "potentials and band edges of a bulk crystal in our DFT code, in r²SCAN+rVV10, 2 runs (10 to 36 atoms): 7 to 8 s each on 16 vCPUs (AMD EPYC).", "r²SCAN+rVV10 relaxation of a slab in our DFT code (208 atoms): 246 s on 32 vCPUs (AMD EPYC).", "r²SCAN+rVV10 relaxation of a slab in our DFT code, 2 runs (100 to 108 atoms): 57 to 78 s each on 16 vCPUs (AMD EPYC, Intel Xeon).", "energies of bare slabs, with their faces cut and relaxed, in the learned potential PET-MAD with D3 (108 atoms): 73 s on 4 vCPUs (Intel Xeon).", "HSE06 band edges of LaAlO₃, at listed points and over the zone, in our DFT code (10 atoms): 15 s on 16 vCPUs (AMD EPYC).", "HSE06 band edges of Y₂MoO₆, at listed points and over the zone, in our DFT code (36 atoms): 31 s on 16 vCPUs (AMD EPYC)."]}